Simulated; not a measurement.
{"film": "amorphous In–Ga–Zn oxide (In:Ga:Zn = 4:1:1)", "defect": "an added O₂ molecule", "series": "O₂ molecules in amorphous In–Ga–Zn oxide (In:Ga:Zn = 4:1:1), from site to site", "method": "Plane-wave PAW DFT in our DFT code, at the one k-point (¼, ¼, ¼) and at the film's own fixed lattice. r²SCAN found the structures, with the middle of a smooth cutoff at 330 eV in the searches and then at 540 eV. HSE06, DD-PBE0 and HISS are single points at those structures, at 510 eV. DD-PBE0 has 1/ε∞ = 0.257 of exact exchange, by the film's calculated ε∞, and HISS is a double range-separated hybrid. An even number of electrons was relaxed without spin, and then tested for a lower magnetic state in r²SCAN, but not in the hybrids. \"HSE06, relaxed\" is no single point, but has each structure converged again in HSE06. At each charge DFT relaxed starting structures about the site. Where a first round of those gave a form of the wanted sort, with an even number of electrons, a learned potential proposed more. The lowest form of that sort was taken, which needn't be the lowest in the cell. Where hops were searched, it then settled, step by step, into any lower minimum that it reaches with its charge kept, either over less than 0.2 eV or, if that minimum is no hop away, by a way no higher than its lowest hop. The film wasn't annealed about it. The two added O stay bonded: as a molecule at 0, a superoxide at −1 and a peroxide at −2. Unlike other even forms, the molecule was relaxed with spin, as a triplet, and has to keep at least 1.4 of its spin of 2 on its own atoms. Two separate added O may lie lower, and so may the charge −4, as two oxide ions. The first starts lay within about 3.5 Å of the chosen O, and were followed wherever they relaxed to. No dispersion correction was added, which would lower a molecule's energy in the film. Its turning and rattling are treated as harmonic vibrations, which is crude in a wide void. A hop moves the defect by over 1.5 Å, or changes which anions are bonded to each other. It keeps its charge all the way, and in r²SCAN has a barrier back of at least 0.15 eV. Ways on which the charge leaves for a band weren't aimed at, and don't count. A hop may only cross the void that it's in, and leaving that can take several times as much, so the lowest doesn't show how mobile it is. It starts beside its cell's widest void, so the barriers to leaving that are probably higher than those between narrower places. Only the triplet's moves to other voids were aimed at, and at most sites only to those in which the molecule has at least 1.6 of its spin. That shuts out narrow voids, and any where it shares its spin with the film's O. A way counts if it keeps 1.4 at every minimum, though it may have less at a saddle. Splitting, or bonding to the film's O as a singlet, may be easier. A hop's barrier is r²SCAN's highest saddle over the start, with no zero-point energy or correction for images. Where it has several, those within 0.1 eV of that one were tested too, and some lower ones, as where its prefactor is large. Its rate adds the waiting time over any of them that lengthens the wait by a quarter or more in some method. An untested one may still be the slowest. A rate is along that one way, and counts no time in any minimum but the start. A hop's end may fall further. A single hop may be undone, so these aren't the activation energies of diffusion. Climbing-image nudged elastic bands (NEBs) ran towards the likeliest neighbouring minima. A saddle was sought at each hump, and any that converged was relaxed down both sides, until saddles, or NEBs with no hump, joined the two ends, or a few rounds had run. The lowest hops found are given, with each sort of end in turn. Rates are from harmonic transition-state theory with quantum modes and no thermal expansion, times Skodje and Truhlar's tunnelling factor for a parabolic barrier. A prefactor is one saddle's rate divided by exp(−barrier/kT), so it includes the zero-point energy, which the barrier leaves out. Every method's rate has r²SCAN's prefactor, in which any other mode within 15 cm⁻¹ of zero counts as 15. The modes are the whole cell's, at the lower cutoff. Structures and charges are r²SCAN's. A way that was still unjoined after a few rounds of NEBs was dropped, unless those put it under every joined hop, in which case more were run. In, Ga and Zn count as bonded to O, F or N within 2.65, 2.35 and 2.5 Å, and to Cl within 0.35 more. Two anions are bonded within 2.1 Å, or 2.3 with Cl. A metal's count of O leaves out an added O₂. Its bond to O is broken or made if it passes that length by 0.15 Å on both sides.", "film's_making": "The film is modelled by 7 cubic, periodic and stoichiometric cells of 174 atoms, with no surface and no hydrogen of their own. A learned potential cooled each from a melt, at 10 K/ps from 1,900 to 700 K, at no pressure. 1 more of this film's cells was dropped for beginning to crystallise. r²SCAN relaxed the cells to zero pressure, though a cube keeps a shear stress of about 1 GPa, and aged them: it put a vacancy (neutral, and +2) or a proton at each O, or a hydride beside each metal atom, relaxed, undid that and relaxed again, and kept any form that was over 0.04 eV lower with no O–O or metal–metal bond. A wider search can still find lower ones. A sputtered or ALD film isn't made so, and its structure may differ.", "known_errors": "At 14 sites of seven such defects in two compositions, r²SCAN's search was repeated with about twice the starts and paths. Two, of F and Cl in an O's place, found lower starts and hadn't ended. Of the others' 14 lowest barriers, eight stayed within 0.05 eV, and six fell, by 3 to 23%, so a lower hop is often missed. Converged again in cells four times as large, in r²SCAN at the lower cutoff, 13 barriers moved by 0.06 eV (root mean square; 4% of their mean), and one of them by about 20%. Another, which moves 26 atoms, didn't converge there. At the same structures, 94 r²SCAN barriers, none of them O₂'s, differed in VASP by 0.05 eV (root mean square; 4% of their mean), and the oxide ion's by 9%. Against the RPA at the same structures, 131 barriers of F, Cl, N₂ and the oxide ion differed by 8% in r²SCAN, 4% in HSE06, 5% in DD-PBE0 and 14% in HISS (root mean squares, over their mean of 1.3 eV). These defects' prefactors weren't tested, and nor was the harmonic approximation.", "lab_check": "We know of no measured barrier or rate that is surely this defect's, so these values are unchecked.", "cell": {"atoms": "In48 Ga12 Zn12 O102", "side_Å": 13.05, "film's_density_g/cm³": 6.37}, "site": "cell 4, site 170, an O that was chosen beside its cell's widest void", "charges": [{"charge": "0", "start": {"it_is": "a triplet O₂ molecule", "bonds": ["O–O at 1.217 Å"], "its_anions": [{"atom": "O", "its_metals_(and_how_many_O_each_has)": "none", "Bader_charge_e": -0.06, "spin": 0.9}, {"atom": "O", "its_metals_(and_how_many_O_each_has)": "In at 2.48 Å (5 O)", "Bader_charge_e": -0.12, "spin": 0.84}]}, "other_charges'_lowest_forms,_with_electrons_at_the_conduction_edge": {"−1": {"away_Å": 0.5, "over_this_start,_with_that_move_but_no_barrier_eV": {"r²SCAN": -0.35, "HSE06": -0.6, "DD-PBE0": -0.94, "HISS": -1.12, "HSE06, relaxed": -0.63}}, "−2": {"away_Å": 2.1, "over_this_start,_with_that_move_but_no_barrier_eV": {"r²SCAN": -0.37, "HSE06": -0.85, "DD-PBE0": -1.51, "HISS": -1.86, "HSE06, relaxed": -0.94}}}, "search": "12 relaxations at neighbouring places, 5 NEBs and 5 saddles, some of which may be the same", "hops": "None with a converged saddle, and its charge and spin kept all the way, was found within about 3.5 eV, which doesn't show that there is none.", "notes": ["r²SCAN's search found a way at about 2.66 eV on which its charge or spin doesn't stay in place, and which isn't counted.", "In r²SCAN, HSE06, DD-PBE0, HISS and relaxed HSE06, another charge's lowest form lies under this one, so it may sooner change its charge in a film that has free electrons. Doing so in place may take more."]}], "note_on_the_runs": "A run of rough relaxations has up to four, with the time of all and the steps of the longest.", "run_times": ["rough r²SCAN relaxations of a search, in our DFT code, 3 runs (176 atoms): 984 to 2,412 s each on 8 vCPUs (AMD EPYC, Intel Xeon).", "rough r²SCAN bands, with their saddles and descents, in our DFT code, 5 runs (176 atoms): 856 to 13,423 s each on 8 vCPUs (AMD EPYC, Intel Xeon)."]}